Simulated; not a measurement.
{"property": "cleavage", "host": "HfO2", "host_structure": "baddeleyite", "plane": "(-1 1 1)", "series": ["The cleavage of baddeleyite HfO2", "The cleavage of baddeleyite crystals on (-1 1 1)"], "definition": "The work of separation is the energy to part the crystal at a cut, per unit area, and so is the sum of the two new faces' energies. The rigid one moves the two sides apart with no atom relaxed, and the traction is its slope with the opening. The cut is the one with the lowest relaxed work that was found in the plane's own cell, and the lowest work also counts any wider cell that was searched. Griffith's toughness is the stress intensity at which a sharp mode-I crack on this plane releases the lowest work, by anisotropic elasticity in plane strain. It is given as a range over the directions of the crack's front. It leaves out lattice trapping and plastic flow, so a ductile metal's real toughness is far higher. The z axis is the plane's normal, so a slab's upper face is (-1 1 1).", "method": "r²SCAN in VASP 6.6.1 (a patched build), on 60 atoms that are 15.7 Å thick, in a cell of 6.71 × 7.28 Å at 64°, with about 12.5 Å of vacuum once they're apart. The learned potential PET-MAD ranked 21 cuts of the plane's own cell, and searched the lowest for other forms, in 128 relaxations from shakes and bursts of heat. No wider cell was searched. r²SCAN then relaxed the starts that are listed, and every value and structure here is DFT's. No atom was added or removed, and a reconstruction of a longer period would be missed. Forms in which N or O pairs as in a molecule were left out, where there was any other. Proposed forms in which a layer peels off were left out, since in a metastable crystal they begin another phase. So were clean faces on which the search's heat or hard shakes had put an atom on another element's site, or sunk one metal below another, which takes diffusion. The slab's middle, with 14 of its atoms, was held as in the crystal. The rest was relaxed on 6 k-points, and the energy is on 12 k-points, with Gaussian smearing of 0.07 eV and, where its faces differ, a dipole correction. A relaxation had that only if the slab has a gap and its two vacuum levels differ by over 1 eV. The closed cell has the same points in the plane, and its cut was opened by lengthening its third vector. All values are from plane waves to 600 eV and the PAW datasets Hf_sv_GW and O_GW_new. Stresses were corrected for the basis's Pulay stress. Moments, parallel on each face, were tried on the atoms that lose bonds, in the rigid cut and in any low slab with a gap under 0.6 eV. A magnetic state is given if it's over 4 meV lower, so where moments are just setting in, a traction can be too high by a few per cent of the peak. PBEsol and r²SCAN+rVV10 repeated the key energies, and the traction at r²SCAN's peak, as single points on its structures, strained to their own lattices, but for r²SCAN+rVV10, which is on r²SCAN's. HSE06 repeated the relaxed work on the unstrained structures and 6 k-points, with r²SCAN's change to the finer mesh added. The other functionals had the starting moments of r²SCAN's magnetic states, and tried no others. Bader's charges are from critic2. Neighbours are listed out to 2.49 Å, or to 1.22 times the nearest one's distance if that is more, and gaps are those on the k-mesh. There is no spin–orbit coupling, zero-point motion or temperature.", "known_errors": "On the cases calculated so far, the main method missed its check against published measurements, most of them taken from abstracts or at second hand: Griffith's toughness was off by 31% (0.18 MPa√m) at the median of 37 measured planes of brittle crystals, and too low in 25, and the order was right in 92% of the pairs whose measurements differ by over 30%. The plane of lowest toughness was one that is seen to cleave most readily in 36 of 47 crystals. In a sample of planes, a finer k-mesh or a thicker slab moved the work by under 1%, but by 3% where a face reconstructs deeply. Single points in a second code, our DFT code, on the same structures gave most works within 2%, and all within about 4%. With dispersion a slab still attracts its images: twice the vacuum raised such functionals' works by up to 0.013 J/m², which is 3% of a layered crystal's. A harder search of the wider cells was then added wherever a wider form competes, except in metallic elements, but such a plane may have a still lower one. The traction is that of the cut of the lowest rigid work, and on the learned potential another cut's peak is over 10% lower in 4% of planes.", "rigid_work_of_separation_J_per_m2": {"r2SCAN": 3.44, "PBEsol": 3.2, "r2SCAN+rVV10": 3.9}, "relaxed_work_of_separation_J_per_m2": {"r2SCAN": 2.56, "PBEsol": 2.36, "r2SCAN+rVV10": 3.03, "HSE06": 2.3}, "agreement_on_the_lowest_work": "The methods span 0.73 J/m², or 28% of their mean size.", "peak_traction_GPa": {"r2SCAN": 28.6, "PBEsol": 27.5, "r2SCAN+rVV10": 30.2}, "agreement_on_the_traction": "The methods span 2.7 GPa, or 9% of their mean size.", "opening_at_the_peak_r2SCAN_ang": 0.4, "Griffith_toughness_r2SCAN_MPa_sqrt_m": [0.83, 0.88], "stiffness_along_the_normal_r2SCAN_GPa": 378, "cut": {"bonds_broken_in_the_cell": "2 Hf–O of 2.04 Å, 2 Hf–O of 2.16 Å, 2 Hf–O of 2.23 Å, 2 O–O of 2.53 Å", "outermost_atoms": "1 O on both faces", "gap_between_its_atomic_planes_ang": 0.67, "bonds_broken_per_nm2": 18.3, "rigid_work_per_broken_bond_r2SCAN_eV": 1.18}, "perfect_crystal_r2SCAN": {"space_group": "P2_1/c (14)", "conventional_cell_to_which_the_indices_refer": {"a_ang": 5.109, "b_ang": 5.18, "c_ang": 5.281, "beta": 99.51}, "gap_eV": 4.55, "atoms": [{"element": "O", "neighbours_ang": "2 Hf at 2.047, 1 Hf at 2.136", "bader_charge_e": -1.3}, {"element": "O", "neighbours_ang": "1 Hf at 2.139, 1 Hf at 2.163, 2 Hf at 2.235, 1 O at 2.530, 1 O at 2.565", "bader_charge_e": -1.36}, {"element": "Hf", "neighbours_ang": "2 O at 2.047, 2 O at 2.137, 1 O at 2.163, 2 O at 2.235", "bader_charge_e": 2.66}]}, "rigid_opening_r2SCAN": {"columns": ["opening_ang", "energy_J_per_m2", "traction_GPa", "gap_eV"], "rows": ["0 | 0.0 | 0.02 | 4.55", "0.15 | 0.173 | 20.3 | 4.48", "0.3 | 0.543 | 27.6 | 4.36", "0.4 | 0.825 | 28.6 | 4.27", "0.45 | 0.968 | 28.4 | 4.23", "0.6 | 1.378 | 26.1 | 4.1", "0.8 | 1.853 | 21.5 | 3.95", "1.05 | 2.315 | 15.7 | 3.77", "1.4 | 2.752 | 9.72 | 3.59", "1.9 | 3.098 | 4.78 | 3.41", "2.6 | 3.309 | 1.83 | 3.13", "3.6 | 3.407 | 0.51 | 3.02", "apart | 3.444 | – | 3.02"]}, "starts_on_the_coarser_mesh_r2SCAN": [{"start": "the rigid cut", "cut": {"bonds_broken_in_the_cell": "1 Hf–O of 2.04 Å, 1 Hf–O of 2.05 Å, 2 Hf–O of 2.14 Å, 1 Hf–O of 2.16 Å, 3 Hf–O of 2.23 Å, 1 Hf–O of 2.24 Å, 2 O–O of 2.53 Å, 1 O–O of 2.57 Å", "outermost_atoms": "1 O on both faces", "shape": "the sides interlock by 1.25 Å"}, "work_J_per_m2": 2.56, "ended": "with atoms on other sites"}, {"start": "the rigid cut", "work_J_per_m2": 2.56, "ended": "as the one given"}, {"start": "another start's end, with its atoms renumbered", "work_J_per_m2": 2.56}, {"start": "a shake of the best", "work_J_per_m2": 2.56}], "relaxed_slab_r2SCAN": {"slab_gap_eV": 4.25, "ionisation_energy_of_the_highest_filled_level_which_may_be_a_surface_state_eV": 6.82, "outermost_atoms_of_either_face": [{"element": "O", "depth_ang": 0.0, "moved_outwards_ang": 0.0, "moved_sideways_ang": 0.13, "neighbours_ang": "2 Hf at 1.971", "bader_charge_e": -1.21}, {"element": "O", "depth_ang": 0.44, "moved_outwards_ang": -0.07, "moved_sideways_ang": 0.05, "neighbours_ang": "1 Hf at 2.078, 1 Hf at 2.102, 1 Hf at 2.252, 1 O at 2.488", "bader_charge_e": -1.32}, {"element": "O", "depth_ang": 0.55, "moved_outwards_ang": 0.02, "moved_sideways_ang": 0.18, "neighbours_ang": "1 Hf at 2.109, 1 Hf at 2.234, 1 Hf at 2.257, 1 O at 2.565", "bader_charge_e": -1.36}, {"element": "Hf", "depth_ang": 0.89, "moved_outwards_ang": 0.0, "moved_sideways_ang": 0.06, "neighbours_ang": "1 O at 1.970, 1 O at 1.996, 1 O at 2.118, 1 O at 2.241, 2 O at 2.254", "bader_charge_e": 2.63}, {"element": "O", "depth_ang": 0.92, "moved_outwards_ang": 0.11, "moved_sideways_ang": 0.07, "neighbours_ang": "1 Hf at 2.054, 1 Hf at 2.118, 1 Hf at 2.151, 1 O at 2.459, 1 O at 2.488", "bader_charge_e": -1.31}], "structure": {"cell_ang": [[6.713, 0.0, 0.0], [3.223, 6.522, 0.0], [0.0, 0.0, 27.6]], "atoms_ang": ["O -1.552 -0.764 6.252", "O 1.414 0.087 6.696", "O -3.285 -3.092 6.806", "Hf -3.306 -0.861 7.143", "O -3.152 1.251 7.170", "Hf 1.571 2.031 7.411", "Hf -5.066 -3.781 7.700", "O -0.281 -2.903 7.410", "Hf -0.193 -0.847 7.678", "O -0.386 1.298 8.194", "O -4.906 -1.800 8.399", "O -2.116 -0.965 8.743", "O 1.812 1.746 9.374", "O 4.586 2.464 9.755", "O 0.068 -0.632 9.980", "Hf -0.142 1.540 10.295", "O 0.040 3.586 10.433", "Hf 4.809 4.517 10.531", "Hf -1.881 -1.375 10.726", "O 2.887 -0.464 10.853", "Hf 3.090 1.554 10.998", "O 2.847 3.735 11.295", "O -1.655 0.652 11.504", "O 1.157 1.432 11.871", "O 5.023 4.087 12.545", "O 7.819 4.883 12.920", "O 3.329 1.775 13.120", "Hf 3.085 3.970 13.434", "O 3.278 5.999 13.578", "Hf 8.053 6.887 13.697", "Hf 1.350 1.040 13.867", "O 6.125 1.928 13.987", "Hf 6.319 3.957 14.130", "O 6.074 6.152 14.444", "O 1.584 3.045 14.644", "O 4.380 3.840 15.019", "O 8.247 6.495 15.693", "O 11.058 7.275 16.060", "O 6.557 4.192 16.270", "Hf 6.313 6.373 16.567", "O 6.516 8.391 16.712", "Hf 11.285 9.302 16.838", "Hf 4.594 3.410 17.033", "O 9.363 4.342 17.131", "Hf 9.546 6.387 17.269", "O 9.336 8.559 17.584", "O 4.818 5.463 17.809", "O 7.592 6.182 18.190", "O 11.520 8.892 18.821", "O 14.310 9.727 19.165", "O 9.789 6.629 19.370", "Hf 9.596 8.774 19.886", "O 9.684 10.830 20.154", "Hf 14.470 11.708 19.864", "Hf 7.833 5.896 20.153", "O 12.556 6.676 20.394", "Hf 12.709 8.788 20.421", "O 12.689 11.019 20.759", "O 7.989 7.841 20.868", "O 10.956 8.691 21.312"]}}, "run_times": ["r²SCAN relaxation of the crystal, in VASP (12 atoms): 410 s on 32 vCPUs (AMD EPYC).", "a search of cuts and their faces on the learned potential PET-MAD (60 atoms): 607 s on 16 vCPUs (AMD EPYC).", "r²SCAN relaxation of a slab, in VASP, 3 runs (60 atoms): 3,596 to 23,376 s each on 32 vCPUs (AMD EPYC).", "r²SCAN relaxation of a slab, from a shake, in VASP (60 atoms): 5,207 s on 32 vCPUs (AMD EPYC).", "r²SCAN single point of a slab, in VASP, 5 runs (60 atoms): 670 to 3,351 s each on 32 vCPUs (AMD EPYC).", "r²SCAN single point of the closed cell, in VASP, 2 runs (60 atoms): 306 to 843 s each on 32 vCPUs (AMD EPYC).", "r²SCAN single point of a partly opened cut, in VASP, 11 runs (60 atoms): 548 to 1,236 s each on 32 vCPUs (AMD EPYC, Intel Xeon).", "PBEsol relaxation of the crystal, in VASP (12 atoms): 222 s on 32 vCPUs (AMD EPYC).", "PBEsol single point of the closed cell, in VASP (60 atoms): 310 s on 32 vCPUs (AMD EPYC).", "PBEsol single point of a slab, in VASP, 2 runs (60 atoms): 1,057 to 1,441 s each on 32 vCPUs (AMD EPYC).", "PBEsol single point of a partly opened cut, in VASP (60 atoms): 390 s on 32 vCPUs (AMD EPYC).", "r²SCAN+rVV10 single point of the closed cell, in VASP (60 atoms): 623 s on 32 vCPUs (AMD EPYC).", "r²SCAN+rVV10 single point of a slab, in VASP, 2 runs (60 atoms): 1,314 to 2,259 s each on 32 vCPUs (AMD EPYC).", "r²SCAN+rVV10 single point of a partly opened cut, in VASP (60 atoms): 750 s on 32 vCPUs (AMD EPYC).", "HSE06 single point of the closed cell, in VASP (60 atoms): 7,443 s on 32 vCPUs (AMD EPYC).", "HSE06 single point of a slab, in VASP (60 atoms): 13,418 s on 32 vCPUs (AMD EPYC).", "r²SCAN phonons and stiffness of the unstrained crystal, in VASP (24 atoms): 1,465 s on 32 vCPUs (Intel Xeon)."]}